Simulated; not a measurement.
{"material": "P6₃/mmc Mg(10-11) on I4₁/amd ZrSiO₄(110)", "family": "metals on semiconductors and insulators", "design": {"substrate": "ZrSiO4", "film": "Mg", "fit": 1}, "method": "One abrupt interface between two stoichiometric slabs in vacuum, at 0 K, with the film strained to the substrate. Indices are on the axes of each space group's standard setting. Each crystal was relaxed beforehand in r²SCAN+rVV10 in VASP. The learned potential PET-MAD ranked its faces and endings, and with D3 chose the arrangement, and but for magnetic metals and some other magnets set the film's thinning and inner displacements and each slab's far face, which DFT holds as they are. r²SCAN+rVV10 in our DFT code (PAW, 480 eV, dipole correction) relaxed up to 6 Å on each side of the interface, and the same atoms of each slab alone, for up to three pairs of endings. The values are those of the pair with the highest work of separation less the cost of its two cuts, which is the potential's less what the bare slabs gain in DFT. Band edges are those of the unstrained bulk crystals in HSE06, plus any spin–orbit shift from r²SCAN in VASP, lined up by the atoms' potentials in each slab's middle, and followed to the interface along any field there.", "check_against_measurements": {"summary": "The barriers were compared with published measurements on 249 pairs, whatever face was measured and with a pair's two barriers related by its measured gap, and were 0.45 eV off for electrons and 0.53 for holes (root mean square), with the largest misses on wide gaps. Their differences between two substrates under one metal beat predicting none, though for electrons only narrowly without the gaps of over 5 eV, but those between two metals on one substrate didn't: they were 0.44 eV off against 0.38, though 70% of those measured at 0.2 eV or more had the right sign. The works were compared with those of 62 pairs, mostly from liquid drops on ceramics or glass and then raised by 28% (the median by which the solid metals' calculated surface energies exceed their liquids' measured surface tensions), and were 0.76 J/m² too high on average, most of all on nitrides, SiC and diamond, and their differences were worse than predicting none (1.04 against 0.54 J/m²). The dipole is unchecked. Where two metals' barriers were calculated to differ by 0.65 eV or more, the measured difference was typically a third of that, so a ranking of metals is the calculation's, and may not hold in real contacts. The 25 electron barriers that were calculated at 0.6 eV or less, with 1.5 eV or more for holes, were 0.5 eV too low on average. About a fifth of the library was added after this comparison: most of its magnets, ordered alloys and semimetals, every crystal of over 24 atoms, and those with Pr, Nd or a noble gas. Eleven electron barriers with those metals, seven of them Cr's, were then 0.77 eV off, or 0.43 without Cr on BN, which was 2.2 eV too low. Three more were stopped unfinished.", "properties": {"electron barrier": {"bar": "missed, with an error in a change of substrate of 0.63 eV, against a bar of 0.40 and 1.31 for predicting no change", "least_change_taken_as_resolved": "0.65 eV"}, "hole barrier": {"bar": "missed, with an error in a change of substrate of 0.80 eV, against a bar of 0.40 and 1.71 for predicting no change", "least_change_taken_as_resolved": "0.8 eV"}}, "failed": {"a barrier's change between two metals on one substrate": "an error of 0.44 eV, against a bar of 0.40 and 0.38 for predicting no change", "work of separation": "an error in a change of 1.04 J/m², against a bar of 0.45 and 0.54 for predicting no change"}}, "known_limit": "Against measurements of liquid metals on crystals with a gap, this method's works of separation did worse than predicting no change. They are those of ideal, clean faces, and can be many times the measured ones, above all on diamond, SiC and nitrides.", "warnings": ["Nothing tests how far the two crystals would react in time, or whether this interface could be grown. Other faces, endings or oxygen contents can give very different values."], "substrate": {"formula": "ZrSiO4", "space_group": "I4_1/amd", "lattice_lengths_A": [6.605, 6.605, 5.99], "face": "(110)", "cells_in_the_ending": 1, "outer_planes_before_relaxing": "O₂, ZrSi at 0.9 Å, O₂ at 1.7 Å, O₂ at 2.3 Å", "on_the_relaxed_bare_face": "each element's outermost atom lies at a depth of 0.0 Å for O, 0.8 Å for Si and 1.0 Å for Zr", "hse06_gap_eV": 6.49, "r2scan_rvv10_gap_without_spin_orbit_coupling_eV": 5.27, "spin_orbit_coupling_included": true, "bare_ionisation_energy_eV": 9.27, "bare_electron_affinity_eV": 2.78}, "film": {"formula": "Mg", "space_group": "P6_3/mmc", "lattice_lengths_A": [3.142, 3.142, 5.236], "face": "(10-11)", "cells_in_the_ending": 1, "outer_planes_before_relaxing": "Mg, Mg at 0.4 Å, Mg at 2.4 Å, Mg at 2.8 Å", "note": "The lattice lengths are the unstrained crystal's, and the bare levels the strained film's.", "bare_work_function_eV": 3.86}, "fit": "6 cells of Mg(10-11) on 4 of ZrSiO₄(110), with [1-210] along [1-10], in 111.9 Å² and 252 atoms; the film is strained by +1.5% and −0.9% in the plane and −0.1% along its normal", "values": {"electron_barrier_eV": 1.24, "hole_barrier_eV": 5.25, "work_of_separation_J_per_m2": 1.08, "shortest_distance_across_A": 1.96, "interface_dipole_eV": -0.16}, "standard_errors": {}, "definitions": {"electron_barrier_eV": "The substrate's conduction edge less the Fermi level.", "hole_barrier_eV": "The Fermi level less the substrate's valence edge.", "work_of_separation_J_per_m2": "The energy to part the interface into two relaxed slabs, with the film still strained.", "shortest_distance_across_A": "The shortest distance between an atom of the substrate and one of the film.", "interface_dipole_eV": "How far joining raises the film's levels against the substrate's, from where a common vacuum level puts them."}, "search": ["the learned potential PET-MAD, with D3's dispersion, relaxed 32 placings, and has a work of separation of 1.40 J/m² for this one", "ZrSiO₄ ends, before relaxing and in one cell of its face, in O₂, ZrSi at 0.9 Å, O₂ at 1.7 Å, O₂ at 2.3 Å", "Mg ends, before relaxing and in one cell of its face, in Mg, Mg at 0.4 Å, Mg at 2.4 Å, Mg at 2.8 Å"], "other_endings": [], "bonding": "shortest distance across 1.96 Å (Mg–O, the film's atom first); contacts within 1.17 times their covalent radii and 0.7 Å of both atoms' shortest: Mg–O 9.8 per nm² at 1.96–2.36 Å, Mg–Zr 0.9 per nm² at 3.36 Å", "structure": {"cell_A": [[-7.864, 5.042, 0.0], [-6.466, -10.084, 0.0], [0.0, 0.0, 43.2]], "symbols": "O O Zr Si O O O O Zr Si O O O O Zr Si O O O O Zr Si O O O O Zr Si O O O O Zr Si O O O O Zr Si O O O O Zr Si O O O O Zr Si O O O O Zr Si O O O O Zr Si O O O O Zr Si O O O O Zr Si O O O O Zr Si O O O O Zr Si O O O O Zr Si O O O O Zr Si O O O O Zr Si O O O O Zr Si O O O O Zr Si O O O O Zr Si O O O O Zr Si O O O O Zr Si O O O O Zr Si O O O O Zr Si O O O O Zr Si O O O O Zr Si O O O O Zr Si O O O O Zr Si O O O O Zr Si O O O O Zr Si O O O O Zr Si O O Mg Mg Mg Mg Mg Mg Mg Mg Mg Mg Mg Mg Mg Mg Mg Mg Mg Mg Mg Mg Mg Mg Mg Mg Mg Mg Mg Mg Mg Mg Mg Mg Mg Mg Mg Mg Mg Mg Mg Mg Mg Mg Mg Mg Mg Mg Mg Mg Mg Mg Mg Mg Mg Mg Mg Mg Mg Mg Mg Mg", "substrate_atoms": 192, "positions_from_the_learned_potential_A": [[-4.59, -3.95, 6.75], [-9.73, -1.1, 6.74], [-8.33, -0.0, 7.78], [-9.94, -2.52, 7.54], [-5.74, -2.81, 8.48], [-8.6, -2.23, 8.49], [-7.46, -4.62, 9.18], [-6.88, -0.41, 9.19], [-7.17, -2.52, 10.01], [-3.23, -5.04, 10.04], [-8.92, -3.68, 10.9], [-5.41, -1.36, 10.89], [-8.18, -1.37, 11.49], [-6.15, -3.68, 11.49], [-9.94, -2.52, 12.36], [-8.32, -0.0, 12.36], [-9.63, -0.44, 13.22], [-4.7, -4.6, 13.22], [-5.86, -2.08, 13.83], [-8.47, -2.96, 13.83], [-11.1, -0.0, 14.69], [-7.16, -2.52, 14.69], [-7.31, -1.15, 15.55], [-7.02, -3.89, 15.55], [-4.24, -3.89, 16.17], [-10.09, -1.15, 16.17], [-6.01, -5.04, 17.03], [-9.94, -2.52, 17.03], [-5.7, -2.96, 17.89], [-8.63, -2.08, 17.89], [-7.48, -4.6, 18.5], [-6.85, -0.44, 18.5], [-7.16, -2.52, 19.36], [-11.1, -0.0, 19.36], [-8.93, -3.69, 20.26], [-5.4, -1.35, 20.26], [-8.18, -1.37, 20.86], [-6.15, -3.68, 20.86], [-9.95, -2.52, 21.68], [-8.33, 0.0, 21.71], [-9.62, -0.45, 22.58], [-4.71, -4.6, 22.59], [-5.84, -2.11, 23.19], [-8.49, -2.96, 23.17], [-8.73, -5.0, 23.98], [-7.18, -2.51, 24.04], [-7.31, -1.1, 24.82], [-7.09, -3.87, 24.92], [-6.9, 1.09, 6.75], [-4.18, -1.1, 6.74], [-2.78, -0.0, 7.78], [-4.39, -2.52, 7.54], [-8.06, 2.24, 8.48], [-3.05, -2.23, 8.49], [-9.78, 0.42, 9.18], [-1.33, -0.41, 9.19], [-1.62, -2.52, 10.01], [-5.55, 0.0, 10.04], [-3.37, -3.68, 10.9], [-7.72, 3.68, 10.89], [-2.63, -1.37, 11.49], [-8.46, 1.36, 11.49], [-4.39, -2.52, 12.36], [-2.77, -0.0, 12.36], [-4.08, -0.44, 13.22], [-7.02, 0.44, 13.22], [-8.18, 2.96, 13.83], [-2.92, -2.96, 13.83], [-5.55, -0.0, 14.69], [-9.48, 2.52, 14.69], [-1.76, -1.15, 15.55], [-9.33, 1.15, 15.55], [-6.56, 1.15, 16.17], [-4.54, -1.15, 16.17], [-8.32, 0.0, 17.03], [-4.39, -2.52, 17.03], [-8.01, 2.08, 17.89], [-3.09, -2.08, 17.89], [-9.79, 0.44, 18.5], [-1.3, -0.44, 18.5], [-1.62, -2.52, 19.36], [-5.55, -0.0, 19.36], [-3.37, -3.68, 20.25], [-7.72, 3.69, 20.27], [-2.63, -1.36, 20.88], [-8.47, 1.37, 20.87], [-4.38, -2.52, 21.69], [-2.79, 0.0, 21.73], [-4.05, -0.44, 22.64], [-7.03, 0.46, 22.58], [-8.17, 2.96, 23.19], [-2.95, -2.93, 23.23], [-3.24, -5.04, 23.99], [-9.47, 2.49, 24.08], [-1.61, -1.22, 25.05], [-9.34, 1.09, 24.88], [-7.82, -8.99, 6.75], [-6.5, 3.94, 6.74], [-11.56, -5.04, 7.78], [-6.71, 2.52, 7.54], [-8.98, -7.85, 8.48], [-5.36, 2.82, 8.49], [-4.23, 0.42, 9.18], [-10.11, -5.46, 9.19], [-10.4, -7.56, 10.01], [-0.0, 0.0, 10.04], [-5.68, 1.36, 10.9], [-8.64, -6.41, 10.89], [-11.42, -6.41, 11.49], [-2.91, 1.36, 11.49], [-6.71, 2.52, 12.36], [-11.56, -5.04, 12.36], [-12.86, -5.48, 13.22], [-1.47, 0.44, 13.22], [-9.09, -7.12, 13.83], [-5.24, 2.08, 13.83], [-0.0, -0.0, 14.69], [-3.93, 2.52, 14.69], [-10.54, -6.2, 15.55], [-3.79, 1.15, 15.55], [-7.48, -8.93, 16.17], [-6.85, 3.89, 16.17], [-2.77, -0.0, 17.03], [-6.71, 2.52, 17.03], [-8.93, -8.0, 17.89], [-5.4, 2.96, 17.89], [-4.24, 0.44, 18.5], [-10.09, -5.48, 18.5], [-3.93, 2.52, 19.36], [-0.0, -0.0, 19.36], [-5.69, 1.36, 20.25], [-8.64, -6.4, 20.26], [-11.4, -6.42, 20.89], [-2.93, 1.37, 20.88], [-6.7, 2.51, 21.69], [-11.54, -5.05, 21.73], [-12.8, -5.49, 22.65], [-1.53, 0.45, 22.65], [-9.08, -7.13, 23.26], [-5.26, 2.09, 23.28], [-5.57, -0.04, 23.99], [-10.4, -7.56, 24.12], [-10.43, -6.21, 25.08], [-3.89, 1.2, 25.11], [-10.13, -3.95, 6.75], [-7.41, -6.15, 6.74], [-6.01, -5.04, 7.78], [-7.62, -7.56, 7.54], [-11.29, -2.81, 8.48], [-6.28, -7.27, 8.49], [-13.01, -4.62, 9.18], [-4.56, -5.46, 9.19], [-4.85, -7.56, 10.01], [-8.78, -5.04, 10.04], [-6.6, -8.72, 10.9], [-10.96, -1.36, 10.89], [-5.87, -6.41, 11.49], [-11.69, -3.68, 11.49], [-7.62, -7.56, 12.36], [-6.01, -5.04, 12.36], [-7.31, -5.48, 13.22], [-10.25, -4.6, 13.22], [-11.41, -2.08, 13.83], [-6.15, -8.0, 13.83], [-8.78, -5.04, 14.69], [-12.71, -2.52, 14.69], [-5.0, -6.2, 15.55], [-12.57, -3.89, 15.55], [-9.79, -3.89, 16.17], [-7.77, -6.2, 16.17], [-11.56, -5.04, 17.03], [-7.62, -7.56, 17.03], [-11.24, -2.96, 17.89], [-6.32, -7.12, 17.89], [-13.03, -4.6, 18.5], [-4.54, -5.48, 18.5], [-4.85, -7.56, 19.36], [-8.78, -5.04, 19.36], [-6.62, -8.73, 20.27], [-10.96, -1.36, 20.25], [-5.86, -6.42, 20.87], [-11.7, -3.68, 20.88], [-7.63, -7.56, 21.7], [-6.0, -5.05, 21.71], [-7.28, -5.5, 22.6], [-10.28, -4.6, 22.65], [-11.38, -2.11, 23.24], [-6.15, -8.0, 23.2], [-0.01, -0.01, 23.95], [-4.86, -7.53, 24.09], [-4.95, -6.15, 24.93], [-12.73, -3.82, 25.06], [-11.46, -2.07, 36.46], [-13.21, -4.79, 36.13], [-10.89, -4.06, 34.09], [-10.7, -0.87, 33.68], [-12.93, -4.34, 31.68], [-10.11, -2.84, 31.27], [-12.3, -6.29, 29.12], [-12.17, -3.13, 28.89], [-9.87, -2.41, 26.9], [-11.7, -5.12, 26.19], [-1.68, -1.23, 36.46], [-3.42, -3.95, 36.13], [-8.97, 1.82, 34.09], [-0.91, -0.03, 33.68], [-3.14, -3.5, 31.68], [-8.19, 3.04, 31.27], [-10.45, -0.47, 29.36], [-2.37, -2.24, 28.87], [-7.98, 3.45, 26.79], [-9.76, 0.71, 26.74], [-8.84, -3.75, 36.46], [-10.59, -6.47, 36.13], [-8.27, -5.74, 34.09], [-8.08, -2.55, 33.68], [-10.3, -6.02, 31.68], [-7.49, -4.52, 31.27], [-3.24, 2.03, 29.2], [-9.57, -4.77, 28.89], [-7.31, -4.17, 26.85], [-9.0, -6.68, 26.67], [-6.92, 2.14, 36.46], [-8.67, -0.59, 36.13], [-6.35, 0.14, 34.09], [-6.15, 3.33, 33.68], [-8.38, -0.14, 31.68], [-5.57, 1.36, 31.27], [-7.81, -2.12, 29.26], [-7.62, 1.12, 28.92], [-5.28, 1.64, 26.83], [-7.01, -0.82, 26.72], [-6.22, -5.43, 36.46], [-7.97, -8.15, 36.13], [-5.65, -7.42, 34.09], [-5.46, -4.23, 33.68], [-7.68, -7.7, 31.68], [-4.87, -6.2, 31.27], [-0.66, 0.36, 29.24], [-6.89, -6.47, 28.9], [-4.57, -5.71, 26.83], [-6.36, -8.44, 26.63], [-4.3, 0.45, 36.46], [-6.05, -2.27, 36.13], [-3.73, -1.54, 34.09], [-3.53, 1.65, 33.68], [-5.76, -1.82, 31.68], [-2.95, -0.32, 31.27], [-5.19, -3.78, 29.22], [-4.92, -0.6, 28.88], [-2.59, 0.12, 26.22], [-4.44, -2.56, 26.5]], "relaxed_positions_A": [[-4.59, -3.95, 6.75], [-9.73, -1.1, 6.74], [-8.33, -0.0, 7.78], [-9.94, -2.52, 7.54], [-5.74, -2.81, 8.48], [-8.6, -2.23, 8.49], [-7.46, -4.62, 9.18], [-6.88, -0.41, 9.19], [-7.17, -2.52, 10.01], [-3.23, -5.04, 10.04], [-8.92, -3.68, 10.9], [-5.41, -1.36, 10.89], [-8.18, -1.37, 11.49], [-6.15, -3.68, 11.49], [-9.94, -2.52, 12.36], [-8.32, 0.0, 12.36], [-9.63, -0.44, 13.22], [-4.7, -4.6, 13.22], [-5.86, -2.08, 13.83], [-8.47, -2.96, 13.83], [-11.1, 0.0, 14.69], [-7.16, -2.52, 14.69], [-7.31, -1.15, 15.55], [-7.02, -3.89, 15.55], [-4.24, -3.89, 16.17], [-10.09, -1.15, 16.17], [-6.01, -5.04, 17.03], [-9.94, -2.52, 17.03], [-5.7, -2.96, 17.89], [-8.63, -2.08, 17.89], [-7.48, -4.6, 18.5], [-6.85, -0.44, 18.5], [-7.16, -2.52, 19.36], [-11.1, 0.0, 19.36], [-8.93, -3.68, 20.23], [-5.4, -1.36, 20.22], [-8.17, -1.36, 20.83], [-6.16, -3.69, 20.83], [-9.95, -2.52, 21.7], [-8.33, 0.0, 21.7], [-9.62, -0.46, 22.56], [-4.71, -4.6, 22.56], [-5.85, -2.1, 23.14], [-8.47, -2.96, 23.14], [-8.73, -5.02, 23.98], [-7.17, -2.51, 24.03], [-7.3, -1.1, 24.81], [-7.08, -3.88, 24.89], [-6.9, 1.09, 6.75], [-4.18, -1.1, 6.74], [-2.78, -0.0, 7.78], [-4.39, -2.52, 7.54], [-8.06, 2.24, 8.48], [-3.05, -2.23, 8.49], [-9.78, 0.42, 9.18], [-1.33, -0.41, 9.19], [-1.62, -2.52, 10.01], [-5.55, 0.0, 10.04], [-3.37, -3.68, 10.9], [-7.72, 3.68, 10.89], [-2.63, -1.37, 11.49], [-8.46, 1.36, 11.49], [-4.39, -2.52, 12.36], [-2.77, 0.0, 12.36], [-4.08, -0.44, 13.22], [-7.02, 0.44, 13.22], [-8.18, 2.96, 13.83], [-2.92, -2.96, 13.83], [-5.55, 0.0, 14.69], [-9.48, 2.52, 14.69], [-1.76, -1.15, 15.55], [-9.33, 1.15, 15.55], [-6.56, 1.15, 16.17], [-4.54, -1.15, 16.17], [-8.32, 0.0, 17.03], [-4.39, -2.52, 17.03], [-8.01, 2.08, 17.89], [-3.09, -2.08, 17.89], [-9.79, 0.44, 18.5], [-1.3, -0.44, 18.5], [-1.62, -2.52, 19.36], [-5.55, 0.0, 19.36], [-3.38, -3.67, 20.22], [-7.71, 3.68, 20.23], [-2.63, -1.35, 20.83], [-8.48, 1.37, 20.84], [-4.39, -2.52, 21.69], [-2.78, 0.01, 21.7], [-4.06, -0.44, 22.6], [-7.02, 0.47, 22.55], [-8.18, 2.95, 23.18], [-2.94, -2.95, 23.15], [-3.24, -5.03, 23.99], [-9.5, 2.52, 24.04], [-1.77, -1.12, 24.86], [-9.38, 1.13, 24.85], [-7.82, -8.99, 6.75], [-6.5, 3.94, 6.74], [-11.56, -5.04, 7.78], [-6.71, 2.52, 7.54], [-8.98, -7.85, 8.48], [-5.36, 2.82, 8.49], [-4.23, 0.42, 9.18], [-10.11, -5.46, 9.19], [-10.4, -7.56, 10.01], [-0.0, 0.0, 10.04], [-5.68, 1.36, 10.9], [-8.64, -6.41, 10.89], [-11.42, -6.41, 11.49], [-2.91, 1.36, 11.49], [-6.71, 2.52, 12.36], [-11.56, -5.04, 12.36], [-12.86, -5.48, 13.22], [-1.47, 0.44, 13.22], [-9.09, -7.12, 13.83], [-5.24, 2.08, 13.83], [0.0, 0.0, 14.69], [-3.93, 2.52, 14.69], [-10.54, -6.2, 15.55], [-3.79, 1.15, 15.55], [-7.48, -8.93, 16.17], [-6.85, 3.89, 16.17], [-2.77, 0.0, 17.03], [-6.71, 2.52, 17.03], [-8.93, -8.0, 17.89], [-5.4, 2.96, 17.89], [-4.24, 0.44, 18.5], [-10.09, -5.48, 18.5], [-3.93, 2.52, 19.36], [0.0, 0.0, 19.36], [-5.7, 1.37, 20.23], [-8.63, -6.41, 20.23], [-11.4, -6.41, 20.85], [-2.94, 1.37, 20.84], [-6.7, 2.52, 21.71], [-11.55, -5.04, 21.72], [-12.83, -5.5, 22.61], [-1.49, 0.47, 22.56], [-9.09, -7.15, 23.21], [-5.25, 2.11, 23.23], [-5.58, -0.02, 23.98], [-10.39, -7.57, 24.1], [-10.42, -6.21, 25.04], [-3.9, 1.17, 25.04], [-10.13, -3.95, 6.75], [-7.41, -6.15, 6.74], [-6.01, -5.04, 7.78], [-7.62, -7.56, 7.54], [-11.29, -2.81, 8.48], [-6.28, -7.27, 8.49], [-13.01, -4.62, 9.18], [-4.56, -5.46, 9.19], [-4.85, -7.56, 10.01], [-8.78, -5.04, 10.04], [-6.6, -8.72, 10.9], [-10.96, -1.36, 10.89], [-5.87, -6.41, 11.49], [-11.69, -3.68, 11.49], [-7.62, -7.56, 12.36], [-6.01, -5.04, 12.36], [-7.31, -5.48, 13.22], [-10.25, -4.6, 13.22], [-11.41, -2.08, 13.83], [-6.15, -8.0, 13.83], [-8.78, -5.04, 14.69], [-12.71, -2.52, 14.69], [-5.0, -6.2, 15.55], [-12.57, -3.89, 15.55], [-9.79, -3.89, 16.17], [-7.77, -6.2, 16.17], [-11.56, -5.04, 17.03], [-7.62, -7.56, 17.03], [-11.24, -2.96, 17.89], [-6.32, -7.12, 17.89], [-13.03, -4.6, 18.5], [-4.54, -5.48, 18.5], [-4.85, -7.56, 19.36], [-8.78, -5.04, 19.36], [-6.62, -8.72, 20.23], [-10.95, -1.37, 20.23], [-5.85, -6.41, 20.83], [-11.71, -3.68, 20.85], [-7.62, -7.57, 21.71], [-6.0, -5.05, 21.69], [-7.29, -5.51, 22.56], [-10.27, -4.6, 22.61], [-11.38, -2.12, 23.21], [-6.14, -7.99, 23.18], [-0.03, -0.01, 23.98], [-4.85, -7.54, 24.09], [-4.93, -6.16, 24.92], [-12.7, -3.85, 25.03], [-11.43, -2.1, 36.57], [-13.18, -4.82, 36.24], [-10.86, -4.09, 34.2], [-10.67, -0.9, 33.79], [-12.9, -4.37, 31.78], [-10.08, -2.87, 31.38], [-12.25, -6.32, 29.27], [-12.16, -3.14, 28.96], [-9.85, -2.42, 26.97], [-11.61, -5.06, 26.25], [-1.65, -1.26, 36.57], [-3.39, -3.98, 36.24], [-8.94, 1.79, 34.2], [-0.88, -0.06, 33.79], [-3.11, -3.53, 31.78], [-8.16, 3.01, 31.38], [-10.41, -0.47, 29.41], [-2.33, -2.22, 28.94], [-7.82, 3.49, 26.97], [-9.71, 0.76, 26.75], [-8.81, -3.78, 36.57], [-10.56, -6.5, 36.24], [-8.24, -5.77, 34.2], [-8.05, -2.58, 33.79], [-10.27, -6.05, 31.78], [-7.46, -4.55, 31.38], [-3.22, 2.01, 29.27], [-9.53, -4.81, 28.99], [-7.28, -4.16, 26.86], [-8.93, -6.71, 26.69], [-6.89, 2.1, 36.57], [-8.64, -0.62, 36.24], [-6.32, 0.11, 34.2], [-6.12, 3.3, 33.79], [-8.35, -0.17, 31.78], [-5.54, 1.33, 31.38], [-7.76, -2.16, 29.32], [-7.6, 1.08, 29.01], [-5.3, 1.62, 26.88], [-7.01, -0.85, 26.73], [-6.19, -5.46, 36.57], [-7.94, -8.18, 36.24], [-5.62, -7.45, 34.2], [-5.43, -4.26, 33.79], [-7.65, -7.74, 31.78], [-4.84, -6.23, 31.38], [-0.62, 0.37, 29.37], [-6.86, -6.46, 29.0], [-4.57, -5.73, 26.85], [-6.39, -8.49, 26.68], [-4.27, 0.42, 36.57], [-6.02, -2.3, 36.24], [-3.7, -1.57, 34.2], [-3.5, 1.62, 33.79], [-5.73, -1.85, 31.78], [-2.92, -0.35, 31.38], [-5.16, -3.82, 29.32], [-4.92, -0.62, 28.98], [-2.63, 0.05, 26.26], [-4.43, -2.59, 26.62]], "largest_force_eV_per_A": 0.045}, "run_times": ["structure search with the learned potential PET-MAD and D3 (252 atoms): 699 s on 16 vCPUs (AMD EPYC).", "r²SCAN+rVV10 potentials and edges of a bulk crystal in our DFT code (12 atoms): 5 s on 16 vCPUs (AMD EPYC).", "HSE06 band edges of a bulk crystal in our DFT code (12 atoms): 9 s on 16 vCPUs (AMD EPYC).", "r²SCAN+rVV10 relaxation of a slab in our DFT code, 3 runs (60 to 252 atoms): 25 to 746 s each on 16 vCPUs (Intel Xeon).", "r²SCAN+rVV10 single point of a slab in our DFT code (252 atoms): 334 s on 60 vCPUs (Intel Xeon).", "r²SCAN+rVV10 single point of a slab in our DFT code, 2 runs (60 to 192 atoms): 40 to 538 s each on 16 vCPUs (Intel Xeon)."]}